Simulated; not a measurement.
{"formula": "Al2MoO4(SeO3)2", "space_group": "Pnma", "property": "effective masses", "method": {"name": "r²SCAN without spin–orbit coupling or phonons, as the bare bands' conductivity masses, averaged over each edge's carriers at 300 K", "program": "The DFT code and BoltzTraP2 26.3.1"}, "notes": ["A carrier's mass is the harmonic mean over directions.", "The distance to the next band is the least at one k-point, among the states within 0.1 eV of the edge.", "Coordinates of k are in the reciprocal axes of the conventional cell.", "The remaining notes are on the crystal's structure and ground state.", "In a wide-gap oxide of Ti, V, Nb, Ta, Mo or W, the gap in r²SCAN is typically 0 to 15% below the measured edge of absorption, by our tests."], "caution": "Some of these results are doubtful; see the notes after them.", "values": {"electron_mass_mₑ": 11, "electron_masses_by_direction_mₑ": {"along b": 9.6, "along a": 11, "along c": 13}, "electron_density_of_states_mass_mₑ": 14, "effective_density_of_conduction_states_at_300_K_per_cm3": 1.3e+21, "conduction_bottom_at": "near k = (0, 0.38, 0)", "distance_to_the_next_conduction_band_eV": 0.0, "hole_mass_mₑ": 3.9, "hole_masses_by_direction_mₑ": {"along b": 2.4, "along c": 4.4, "along a": 8.4}, "hole_density_of_states_mass_mₑ": 3.8, "effective_density_of_valence_states_at_300_K_per_cm3": 1.9e+20, "valence_top_at": "Γ", "distance_to_the_next_valence_band_eV": 0.0}, "structure": {"cell": {"a": 8.691, "b": 5.835, "c": 14.863}, "sites": [["Al", "8d", 0.0089, 0.0062, 0.1493], ["Mo", "4c", 0.3358, 0.25, 0.1638], ["Se", "4c", 0.2768, 0.25, 0.4904], ["Se", "4c", 0.3042, 0.25, 0.8091], ["O", "4c", 0.1012, 0.25, 0.7986], ["O", "4c", 0.1314, 0.25, 0.1097], ["O", "4c", 0.3999, 0.25, 0.5852], ["O", "4c", 0.4173, 0.25, 0.2816], ["O", "8d", 0.0797, 0.5199, 0.6141], ["O", "8d", 0.1491, 0.5244, 0.9347], ["O", "8d", 0.1632, 0.5239, 0.2393]], "relaxed_in": "r²SCAN", "starting_structure": "a guess, made by putting other elements into another crystal's structure, and relaxing or resizing it with learned potentials"}, "ground_state": {"method": "r²SCAN", "program": "dft", "energy_above_hull_meV_per_atom": 0, "magnetic_order": "none"}, "notes_on_the_results": {"notes": ["HSE06 puts the conduction bottom at Γ, so the electrons' masses may differ from these.", "A check of the slopes at some points suggests that the interpolation makes the electrons about 12% too heavy."], "on_the_method": {"known_error": "We have no test on bands as narrow as its electrons' and holes', whose masses depend strongly on the functional, and whose real carriers often hop as small polarons."}}, "run_times": {"this_property": ["r²SCAN single point with band energies, 5 runs (60 atoms, 12 k-points): from 25 s (bands at 24 k-points) to 2.5 min (bands at 320 k-points) on 16 vCPUs, summing to 7.4 min.", "r²SCAN single point with band energies (60 atoms, 12 k-points, bands at 1 k-point): 30 s on 4 vCPUs (Intel Xeon).", "BoltzTraP2, band interpolation and Boltzmann transport (60 atoms, 20 bands, 225 irreducible k-points): 5 s on 4 vCPUs (Intel Xeon).", "Together these used 2.0 vCPU-hours."]}}